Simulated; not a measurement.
{"material": "Imm2 Cu₂SnTe₃(010) on P4₂/mnm MnO₂(110)", "family": "metals on semiconductors and insulators", "design": {"substrate": "MnO2", "film": "Cu2SnTe3", "fit": 1}, "method": "One abrupt interface between two stoichiometric slabs in vacuum, at 0 K, with the film strained to the substrate. Indices are on the axes of each space group's standard setting. Each crystal was relaxed beforehand in r²SCAN+rVV10 in VASP. The learned potential PET-MAD ranked its faces and endings, and with D3 chose the arrangement, and but for magnetic metals and some other magnets set the film's thinning and inner displacements and each slab's far face, which DFT holds as they are. r²SCAN+rVV10 in our DFT code (PAW, 480 eV, dipole correction) relaxed up to 6 Å on each side of the interface, and the same atoms of each slab alone, for up to three pairs of endings. The values are those of the pair with the highest work of separation less the cost of its two cuts, which is the potential's less what the bare slabs gain in DFT. Band edges are those of the unstrained bulk crystals in HSE06, plus any spin–orbit shift from r²SCAN in VASP, lined up by the atoms' potentials in each slab's middle, and followed to the interface along any field there.", "check_against_measurements": {"summary": "The barriers were compared with published measurements on 249 pairs, whatever face was measured and with a pair's two barriers related by its measured gap, and were 0.45 eV off for electrons and 0.53 for holes (root mean square), with the largest misses on wide gaps. Their differences between two substrates under one metal beat predicting none, though for electrons only narrowly without the gaps of over 5 eV, but those between two metals on one substrate didn't: they were 0.44 eV off against 0.38, though 70% of those measured at 0.2 eV or more had the right sign. The works were compared with those of 62 pairs, mostly from liquid drops on ceramics or glass and then raised by 28% (the median by which the solid metals' calculated surface energies exceed their liquids' measured surface tensions), and were 0.76 J/m² too high on average, most of all on nitrides, SiC and diamond, and their differences were worse than predicting none (1.04 against 0.54 J/m²). The dipole is unchecked. Where two metals' barriers were calculated to differ by 0.65 eV or more, the measured difference was typically a third of that, so a ranking of metals is the calculation's, and may not hold in real contacts. The 25 electron barriers that were calculated at 0.6 eV or less, with 1.5 eV or more for holes, were 0.5 eV too low on average. About a fifth of the library was added after this comparison: most of its magnets, ordered alloys and semimetals, every crystal of over 24 atoms, and those with Pr, Nd or a noble gas. Eleven electron barriers with those metals, seven of them Cr's, were then 0.77 eV off, or 0.43 without Cr on BN, which was 2.2 eV too low. Three more were stopped unfinished.", "properties": {"electron barrier": {"bar": "missed, with an error in a change of substrate of 0.63 eV, against a bar of 0.40 and 1.31 for predicting no change", "least_change_taken_as_resolved": "0.65 eV"}, "hole barrier": {"bar": "missed, with an error in a change of substrate of 0.80 eV, against a bar of 0.40 and 1.71 for predicting no change", "least_change_taken_as_resolved": "0.8 eV"}}, "failed": {"a barrier's change between two metals on one substrate": "an error of 0.44 eV, against a bar of 0.40 and 0.38 for predicting no change", "work of separation": "an error in a change of 1.04 J/m², against a bar of 0.45 and 0.54 for predicting no change"}}, "known_limit": "Against measurements of liquid metals on crystals with a gap, this method's works of separation did worse than predicting no change. They are those of ideal, clean faces, and can be many times the measured ones, above all on diamond, SiC and nitrides.", "warnings": ["HSE06 can miss a magnet's gap by over 1 eV. It makes those of iron(III)'s and chromium(III)'s oxides too wide, and those of manganese(II)'s compounds too narrow.", "Nothing tests how far the two crystals would react in time, or whether this interface could be grown. Other faces, endings or oxygen contents can give very different values."], "caution": "Some of these results are doubtful; see the notes after them.", "substrate": {"formula": "MnO2", "space_group": "P4_2/mnm", "lattice_lengths_A": [4.381, 4.381, 2.862], "face": "(110)", "cells_in_the_ending": 1, "outer_planes_before_relaxing": "O, Mn₂O₂ at 1.2 Å, O at 2.4 Å", "on_the_relaxed_bare_face": "each element's outermost atom lies at a depth of 0.0 Å for O and 1.1 Å for Mn", "space_group_note": "The group is that without the spins. The cell was relaxed in a magnetic order of lower symmetry.", "hse06_gap_eV": 1.77, "r2scan_rvv10_gap_without_spin_orbit_coupling_eV": 0.38, "spin_orbit_coupling_included": false, "bare_ionisation_energy_eV": 8.55, "bare_electron_affinity_eV": 6.77}, "film": {"formula": "Cu2SnTe3", "space_group": "Imm2", "lattice_lengths_A": [4.349, 12.919, 6.039], "face": "(010)", "cells_in_the_ending": 1, "outer_planes_before_relaxing": "CuTe, SnTe at 2.3 Å", "on_the_relaxed_bare_face": "each element's outermost atom lies at a depth of 0.0 Å for Te, 0.7 Å for Cu and 2.4 Å for Sn", "note": "The lattice lengths are the unstrained crystal's, and the bare levels the strained film's.", "bare_work_function_eV": 4.51}, "fit": "2 cells of Cu₂SnTe₃(010) on 3 of MnO₂(110), with [001] along [1-10], in 53.2 Å² and 150 atoms; the film is strained by +2.6% and −1.3% in the plane and −0.8% along its normal", "values": {"electron_barrier_eV": 0.39, "hole_barrier_eV": 1.38, "work_of_separation_J_per_m2": 1.16, "shortest_distance_across_A": 1.94, "interface_dipole_eV": -2.66}, "standard_errors": {"electron_barrier_eV": 0.2, "hole_barrier_eV": 0.2, "interface_dipole_eV": 0.2}, "definitions": {"electron_barrier_eV": "The substrate's conduction edge less the Fermi level.", "hole_barrier_eV": "The Fermi level less the substrate's valence edge.", "work_of_separation_J_per_m2": "The energy to part the interface into two relaxed slabs, with the film still strained.", "shortest_distance_across_A": "The shortest distance between an atom of the substrate and one of the film.", "interface_dipole_eV": "How far joining raises the film's levels against the substrate's, from where a common vacuum level puts them.", "standard_errors": "Rough allowances for tied endings, a field in a slab, charge in r²SCAN's bands or a semimetal's gap on the k-mesh. They aren't statistical, and leave out the method's own error."}, "search": ["the learned potential PET-MAD, with D3's dispersion, relaxed 32 placings, and has a work of separation of 0.65 J/m² for this one", "MnO₂ ends, before relaxing and in one cell of its face, in O, Mn₂O₂ at 1.2 Å, O at 2.4 Å", "Cu₂SnTe₃ ends, before relaxing and in one cell of its face, in CuTe, SnTe at 2.3 Å", "the potential has no spin, and was given Ge in place of Mn"], "other_endings": [], "bonding": "shortest distance across 1.94 Å (Cu–O, the film's atom first); contacts within 1.17 times their covalent radii and 0.7 Å of both atoms' shortest: Cu–O 3.8 per nm² at 1.94 Å, Te–O 1.9 per nm² at 2.17 Å, Te–Mn 1.9 per nm² at 2.83 Å", "magnetism": ["bulk MnO₂ is antiferromagnetic, with 2.7 µB on Mn, which came lowest from 7 collinear starts in VASP's r²SCAN before it was relaxed, by 5 meV for each magnetic atom; longer and non-collinear orders weren't tried, and the real crystal's may differ", "in our DFT code's spheres, which differ from VASP's, its magnetic atoms nearest the interface have 2.4 to 2.8 µB on Mn, against 2.3 to 2.4 µB on Mn at the bare face; inside the slab they have 2.4 µB on Mn", "MnO₂'s cells are counted as magnetic ones, and its slab's moments needn't cancel", "with spins started as in the bulk, the joined cell has −1.0 µB, and its parts −0.5"], "moments_of_the_structures_atoms_bohr_magnetons": [0.12, 2.32, -2.44, -0.03, -0.03, 0.03, 0.02, 2.32, -2.41, -0.02, -0.02, 0.06, 0.06, 2.4, -2.4, -0.05, -0.05, 0.05, 0.05, 2.39, -2.4, -0.05, -0.05, 0.05, 0.05, 2.39, -2.42, -0.05, -0.05, 0.05, 0.06, 2.32, -2.4, -0.04, -0.04, 0.03, 0.06, 2.41, -2.76, -0.03, -0.04, 0.06, 0.12, 2.32, -2.44, -0.03, -0.03, 0.03, 0.02, 2.31, -2.41, -0.02, -0.02, 0.06, 0.06, 2.4, -2.4, -0.05, -0.05, 0.05, 0.05, 2.39, -2.4, -0.05, -0.05, 0.05, 0.05, 2.39, -2.41, -0.05, -0.05, 0.04, 0.06, 2.3, -2.4, -0.04, -0.04, 0.02, 0.07, 2.41, -2.58, -0.03, -0.03, 0.06, 0.12, 2.32, -2.43, -0.03, -0.03, 0.03, 0.02, 2.32, -2.41, -0.02, -0.02, 0.06, 0.06, 2.4, -2.4, -0.05, -0.05, 0.05, 0.05, 2.39, -2.4, -0.05, -0.05, 0.05, 0.05, 2.39, -2.41, -0.05, -0.05, 0.05, 0.06, 2.33, -2.4, -0.04, -0.04, 0.02, 0.06, 2.41, -2.65, -0.03, -0.03, 0.0, 0.0, 0.0, 0.0, 0.0, 0.0, 0.0, 0.01, 0.01, 0.0, 0.01, 0.07, 0.07, 0.0, 0.0, 0.0, 0.0, 0.0, 0.0, 0.01, 0.01, 0.0, 0.01, 0.07, 0.05], "structure": {"cell_A": [[0.0, 6.195, 0.0], [-8.587, 0.0, 0.0], [0.0, 0.0, 48.0]], "symbols": "O Mn Mn O O O O Mn Mn O O O O Mn Mn O O O O Mn Mn O O O O Mn Mn O O O O Mn Mn O O O O Mn Mn O O O O Mn Mn O O O O Mn Mn O O O O Mn Mn O O O O Mn Mn O O O O Mn Mn O O O O Mn Mn O O O O Mn Mn O O O O Mn Mn O O O O Mn Mn O O O O Mn Mn O O O O Mn Mn O O O O Mn Mn O O O O Mn Mn O O O O Mn Mn O O O Te Cu Sn Te Cu Te Te Cu Sn Te Cu Te Te Cu Sn Te Cu Te Te Cu Sn Te Cu Te", "substrate_atoms": 126, "positions_from_the_learned_potential_A": [[-4.3, 0.0, 7.07], [-5.73, 6.19, 8.15], [-4.29, 3.1, 8.47], [-5.73, 4.24, 8.17], [-5.72, 1.95, 8.17], [-4.29, 6.19, 9.51], [-4.29, 3.1, 10.26], [-5.73, 3.1, 11.5], [-4.29, 6.19, 11.39], [-5.73, 1.22, 11.44], [-5.73, 4.97, 11.45], [-4.29, 3.1, 12.67], [-4.29, 0.0, 13.34], [-5.72, 0.0, 14.55], [-4.29, 3.1, 14.55], [-5.72, 4.31, 14.55], [-5.72, 1.89, 14.55], [-4.29, 0.0, 15.76], [-4.29, 3.1, 16.44], [-5.72, 3.1, 17.65], [-4.29, 0.0, 17.65], [-5.72, 1.21, 17.65], [-5.72, 4.98, 17.65], [-4.29, 3.1, 18.86], [-4.29, 0.0, 19.54], [-5.72, 0.0, 20.75], [-4.29, 3.1, 20.75], [-5.72, 4.31, 20.75], [-5.72, 1.89, 20.75], [-4.29, 0.0, 21.96], [-4.29, 3.1, 22.63], [-5.74, 3.1, 23.82], [-4.29, 0.0, 23.87], [-5.72, 1.21, 23.86], [-5.72, 4.98, 23.89], [-4.28, 3.07, 25.02], [-4.29, 0.05, 25.8], [-5.73, 0.03, 27.05], [-4.29, 3.1, 26.79], [-5.68, 4.3, 26.99], [-5.69, 1.96, 27.15], [-4.31, 6.17, 28.25], [-1.43, 0.0, 7.07], [-2.86, 6.19, 8.15], [-1.43, 3.1, 8.47], [-2.86, 4.24, 8.17], [-2.86, 1.95, 8.17], [-1.43, 6.19, 9.51], [-1.43, 3.1, 10.26], [-2.86, 3.1, 11.5], [-1.43, 6.19, 11.39], [-2.86, 1.22, 11.44], [-2.86, 4.97, 11.45], [-1.43, 3.1, 12.67], [-1.43, 0.0, 13.34], [-2.86, 0.0, 14.55], [-1.43, 3.1, 14.55], [-2.86, 4.31, 14.55], [-2.86, 1.89, 14.55], [-1.43, 0.0, 15.76], [-1.43, 3.1, 16.44], [-2.86, 3.1, 17.65], [-1.43, 0.0, 17.65], [-2.86, 1.21, 17.65], [-2.86, 4.98, 17.65], [-1.43, 3.1, 18.86], [-1.43, 0.0, 19.54], [-2.86, 0.0, 20.75], [-1.43, 3.1, 20.75], [-2.86, 4.31, 20.75], [-2.86, 1.89, 20.75], [-1.43, 0.0, 21.96], [-1.43, 3.1, 22.63], [-2.86, 3.09, 23.77], [-1.43, 0.0, 23.87], [-2.86, 1.21, 23.85], [-2.86, 4.98, 23.89], [-1.44, 3.07, 25.02], [-1.44, 0.05, 25.8], [-2.86, 0.01, 27.09], [-1.43, 3.1, 26.8], [-2.86, 4.27, 27.03], [-2.86, 1.93, 27.08], [-1.42, 6.17, 28.25], [-7.16, 0.0, 7.07], [-0.0, 6.19, 8.15], [-7.16, 3.1, 8.47], [-0.0, 4.24, 8.17], [-8.59, 1.95, 8.17], [-7.16, 6.19, 9.51], [-7.16, 3.1, 10.26], [-0.0, 3.1, 11.5], [-7.16, 6.19, 11.39], [-0.0, 1.22, 11.44], [-0.0, 4.97, 11.45], [-7.16, 3.1, 12.67], [-7.16, 0.0, 13.34], [0.0, 0.0, 14.55], [-7.16, 3.1, 14.55], [0.0, 4.31, 14.55], [0.0, 1.89, 14.55], [-7.16, 0.0, 15.76], [-7.16, 3.1, 16.44], [0.0, 3.1, 17.65], [-7.16, 0.0, 17.65], [0.0, 1.21, 17.65], [0.0, 4.98, 17.65], [-7.16, 3.1, 18.86], [-7.16, 0.0, 19.54], [0.0, 0.0, 20.75], [-7.16, 3.1, 20.75], [0.0, 4.31, 20.75], [0.0, 1.89, 20.75], [-7.16, 0.0, 21.96], [-7.16, 3.1, 22.63], [-8.57, 3.1, 23.82], [-7.16, 0.0, 23.87], [-0.0, 1.21, 23.86], [-0.0, 4.98, 23.89], [-7.16, 3.08, 25.1], [-7.16, 0.05, 25.76], [-8.59, 0.03, 27.05], [-7.16, 3.14, 27.0], [-0.05, 4.3, 26.99], [-0.03, 1.96, 27.15], [-7.16, 6.19, 28.19], [-0.73, 0.41, 40.93], [-7.17, 1.51, 40.2], [-0.73, 5.24, 38.55], [-2.87, 3.37, 38.51], [-2.86, 1.96, 36.35], [-0.72, 0.57, 36.22], [-2.87, 3.71, 34.48], [-0.68, 5.06, 34.3], [-7.16, 2.14, 31.97], [-0.7, 0.26, 32.12], [-0.95, 5.17, 29.95], [-7.16, 3.94, 29.85], [-5.02, 0.41, 40.93], [-2.87, 1.51, 40.2], [-5.02, 5.24, 38.55], [-7.17, 3.37, 38.51], [-7.16, 1.96, 36.35], [-5.01, 0.57, 36.22], [-7.16, 3.6, 34.36], [-5.05, 5.06, 34.3], [-2.86, 2.07, 32.26], [-5.02, 0.26, 32.12], [-4.78, 5.16, 29.95], [-2.86, 3.48, 29.98]], "relaxed_positions_A": [[-4.3, 0.0, 7.07], [-5.73, 6.19, 8.15], [-4.29, 3.1, 8.47], [-5.73, 4.24, 8.17], [-5.72, 1.95, 8.17], [-4.29, 6.19, 9.51], [-4.29, 3.1, 10.26], [-5.73, 3.1, 11.5], [-4.29, 6.19, 11.39], [-5.73, 1.22, 11.44], [-5.73, 4.97, 11.45], [-4.29, 3.1, 12.67], [-4.29, 0.0, 13.34], [-5.72, 0.0, 14.55], [-4.29, 3.1, 14.55], [-5.72, 4.31, 14.55], [-5.72, 1.89, 14.55], [-4.29, 0.0, 15.76], [-4.29, 3.1, 16.44], [-5.72, 3.1, 17.65], [-4.29, 0.0, 17.65], [-5.72, 1.21, 17.65], [-5.72, 4.98, 17.65], [-4.29, 3.1, 18.86], [-4.29, 0.0, 19.54], [-5.72, 0.0, 20.75], [-4.29, 3.1, 20.75], [-5.72, 4.31, 20.75], [-5.72, 1.89, 20.75], [-4.29, 0.0, 21.96], [-4.29, 3.1, 22.63], [-5.73, 3.09, 23.83], [-4.29, -0.0, 23.85], [-5.72, 1.21, 23.84], [-5.73, 4.98, 23.87], [-4.29, 3.07, 25.02], [-4.29, 0.05, 25.76], [-5.7, 0.02, 26.97], [-4.29, 3.09, 26.86], [-5.7, 4.32, 26.97], [-5.73, 1.92, 27.16], [-4.31, 6.19, 28.21], [-1.43, 0.0, 7.07], [-2.86, 6.19, 8.15], [-1.43, 3.1, 8.47], [-2.86, 4.24, 8.17], [-2.86, 1.95, 8.17], [-1.43, 6.19, 9.51], [-1.43, 3.1, 10.26], [-2.86, 3.1, 11.5], [-1.43, 6.19, 11.39], [-2.86, 1.22, 11.44], [-2.86, 4.97, 11.45], [-1.43, 3.1, 12.67], [-1.43, 0.0, 13.34], [-2.86, 0.0, 14.55], [-1.43, 3.1, 14.55], [-2.86, 4.31, 14.55], [-2.86, 1.89, 14.55], [-1.43, 0.0, 15.76], [-1.43, 3.1, 16.44], [-2.86, 3.1, 17.65], [-1.43, 0.0, 17.65], [-2.86, 1.21, 17.65], [-2.86, 4.98, 17.65], [-1.43, 3.1, 18.86], [-1.43, 0.0, 19.54], [-2.86, 0.0, 20.75], [-1.43, 3.1, 20.75], [-2.86, 4.31, 20.75], [-2.86, 1.89, 20.75], [-1.43, 0.0, 21.96], [-1.43, 3.1, 22.63], [-2.87, 3.09, 23.81], [-1.43, -0.0, 23.85], [-2.86, 1.21, 23.83], [-2.86, 4.98, 23.87], [-1.43, 3.07, 25.02], [-1.43, 0.05, 25.76], [-2.86, 0.0, 27.02], [-1.44, 3.09, 26.84], [-2.86, 4.31, 27.01], [-2.86, 1.89, 27.04], [-1.41, 6.19, 28.22], [-7.16, 0.0, 7.07], [-0.0, 6.19, 8.15], [-7.16, 3.1, 8.47], [-0.0, 4.24, 8.17], [-8.59, 1.95, 8.17], [-7.16, 6.19, 9.51], [-7.16, 3.1, 10.26], [-0.0, 3.1, 11.5], [-7.16, 6.19, 11.39], [-0.0, 1.22, 11.44], [-0.0, 4.97, 11.45], [-7.16, 3.1, 12.67], [-7.16, 0.0, 13.34], [0.0, 0.0, 14.55], [-7.16, 3.1, 14.55], [0.0, 4.31, 14.55], [0.0, 1.89, 14.55], [-7.16, 0.0, 15.76], [-7.16, 3.1, 16.44], [0.0, 3.1, 17.65], [-7.16, 0.0, 17.65], [0.0, 1.21, 17.65], [0.0, 4.98, 17.65], [-7.16, 3.1, 18.86], [-7.16, 0.0, 19.54], [0.0, 0.0, 20.75], [-7.16, 3.1, 20.75], [0.0, 4.31, 20.75], [0.0, 1.89, 20.75], [-7.16, 0.0, 21.96], [-7.16, 3.1, 22.63], [-8.58, 3.09, 23.83], [-7.16, 0.0, 23.86], [-0.0, 1.21, 23.84], [0.0, 4.98, 23.87], [-7.16, 3.06, 25.05], [-7.16, 0.06, 25.76], [-8.61, 0.02, 26.97], [-7.16, 3.13, 26.94], [-0.03, 4.32, 26.97], [-0.0, 1.93, 27.15], [-7.16, 6.12, 28.23], [-0.73, 0.42, 40.81], [-7.17, 1.51, 40.09], [-0.72, 5.24, 38.44], [-2.87, 3.37, 38.4], [-2.86, 1.96, 36.23], [-0.72, 0.57, 36.1], [-2.86, 3.72, 34.39], [-0.66, 5.04, 34.21], [-7.16, 2.26, 31.68], [-0.69, 0.25, 32.05], [-1.02, 5.21, 29.85], [-7.16, 4.35, 29.5], [-5.02, 0.42, 40.81], [-2.87, 1.51, 40.09], [-5.02, 5.24, 38.44], [-7.16, 3.37, 38.4], [-7.16, 1.96, 36.23], [-5.01, 0.57, 36.1], [-7.16, 3.56, 34.23], [-5.07, 5.04, 34.21], [-2.86, 2.07, 32.16], [-5.04, 0.25, 32.05], [-4.7, 5.22, 29.84], [-2.87, 3.45, 29.82]], "largest_force_eV_per_A": 0.211}, "notes_on_the_results": {"warnings": ["Alone, the slab of MnO₂ has states deep in its gap, as a face that isn't fully reconstructed does. Its bare levels, the dipole and the work may therefore be far from a real surface's, and so may the line-up where the crystals hardly bond.", "The Fermi level has reached r²SCAN's own conduction band, whose carriers hold it back, so the barriers are less sure. The edges are read just behind the relaxed atoms.", "Cu₂SnTe₃ has few states at its Fermi level, which its faces, strain or doping can therefore move, and it's calculated without spin–orbit coupling. On this k-mesh its slab shows a gap of 0.24 eV, within which that level is unsure, and the standard errors allow half of it."]}, "run_times": ["structure search with the learned potential PET-MAD and D3 (150 atoms): 364 s on 16 vCPUs (AMD EPYC).", "r²SCAN+rVV10 potentials and edges of a bulk crystal in our DFT code (6 atoms): 7 s on 16 vCPUs (AMD EPYC).", "HSE06 band edges of a bulk crystal in our DFT code (6 atoms): 12 s on 16 vCPUs (AMD EPYC).", "r²SCAN+rVV10 relaxation of a slab in our DFT code, 3 runs (24 to 150 atoms): 69 to 3,776 s each on 16 vCPUs (Intel Xeon).", "r²SCAN+rVV10 single point of a slab in our DFT code, 2 runs (126 to 150 atoms): 313 to 637 s each on 60 vCPUs (AMD EPYC, Intel Xeon).", "r²SCAN+rVV10 single point of a slab in our DFT code (24 atoms): 65 s on 16 vCPUs (Intel Xeon)."]}